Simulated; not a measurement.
{"series": "The 180° wall on (010), with the tetragonal pattern reversed and the polar layers in register, which is locally Pbca, moving so that the threefold oxygens pass through the cations' plane, into the next tetrahedron along c, with Al in place of a cation paired with a vacancy of O, with a charge of +1, at (0, 0, 0) and (−0.25, −0.25, 0.25) of the non-polar parent's cell, in a supercell of 168 sites", "what_changes": "the crystal", "about": "These values are gathered from the members' own records, and the series may have further members that aren't given here. A pair of members is compared in the methods that have both. The methods disagree on it if two put it in opposite orders, each by more than any stated margin, and it's otherwise too close to tell if one is within that margin. Signs are counted likewise. A percentage is null where the mean size is within the margin. Agreement between methods doesn't show that they're right.", "quantities": [{"quantity": "the defect's binding energy to the wall, in eV", "methods_and_checks": ["Plane-wave PAW DFT at 0 K in the DFT code. The structures are r²SCAN+rVV10's, and the other methods are single points on those, scaled to their own lattices. No measured binding energy was found. In cells of 1.5 to 2.25 times the area, those of 54 cases in wurtzites changed on average by 7% of their mean size (one more took another form), three in PbTiO₃ by 27% and nine in HfO₂ by 23%."], "members": [{"member": "HfO₂", "note": "From 1 of its places all or part of the flat wall leant or moved, as it relaxed or in the search for lower forms.", "r²SCAN+rVV10": 0.031, "r²SCAN": -0.026, "PBEsol": -0.006, "LDA": 0.062, "HSE06": -0.027}, {"member": "Hf₀.₅Zr₀.₅O₂ (ordered, in planes that alternate along c)", "r²SCAN+rVV10": 0.035, "r²SCAN": 0.039, "PBEsol": 0.036, "LDA": 0.032, "HSE06": 0.041}, {"member": "ZrO₂", "r²SCAN+rVV10": 0.038, "r²SCAN": 0.042, "PBEsol": 0.038, "LDA": 0.035, "HSE06": 0.044}], "agreement": {"margin": 0.02, "all methods": {"on_each_member's_sign": {"agree": 2, "disagree": 1}, "on_each_pair's_order": {"agree": 0, "disagree": 2, "too_close_to_tell": 1}}, "r²SCAN against r²SCAN+rVV10": {"on_each_member's_sign": {"agree": 2, "disagree": 1}, "on_each_pair's_order": {"agree": 0, "disagree": 0, "too_close_to_tell": 3}, "mean_difference": -0.0163, "mean_absolute_difference_as_percent_of_the_mean_size": 62.5, "mean_absolute_difference_in_changes_between_members_as_percent_of_their_mean_size": null}, "PBEsol against r²SCAN+rVV10": {"on_each_member's_sign": {"agree": 2, "disagree": 0, "too_close_to_tell": 1}, "on_each_pair's_order": {"agree": 0, "disagree": 0, "too_close_to_tell": 3}, "mean_difference": -0.012, "mean_absolute_difference_as_percent_of_the_mean_size": 36.5, "mean_absolute_difference_in_changes_between_members_as_percent_of_their_mean_size": null}, "LDA against r²SCAN+rVV10": {"on_each_member's_sign": {"agree": 3, "disagree": 0}, "on_each_pair's_order": {"agree": 0, "disagree": 0, "too_close_to_tell": 3}, "mean_difference": 0.00833, "mean_absolute_difference_as_percent_of_the_mean_size": 35.6, "mean_absolute_difference_in_changes_between_members_as_percent_of_their_mean_size": null}, "HSE06 against r²SCAN+rVV10": {"on_each_member's_sign": {"agree": 2, "disagree": 1}, "on_each_pair's_order": {"agree": 0, "disagree": 0, "too_close_to_tell": 3}, "mean_difference": -0.0153, "mean_absolute_difference_as_percent_of_the_mean_size": 67.3, "mean_absolute_difference_in_changes_between_members_as_percent_of_their_mean_size": null}}}, {"quantity": "the highest climb to pass the defect, in the harder direction, less the clean wall's barrier, in eV", "methods_and_checks": ["Plane-wave PAW DFT at 0 K in the DFT code. The structures are r²SCAN+rVV10's, and the other methods are single points on those, scaled to their own lattices. These barriers are for a periodic cell, and none has been checked against a measurement. In AlN eight defects' effects on one changed by 100% of their mean size, on average, in a cell of twice the area."], "members": [{"member": "HfO₂", "note": "From 1 of its places all or part of the flat wall leant or moved, as it relaxed or in the search for lower forms. Band 1 has more humps than its images resolve, so a lower form or path may have been missed. Switching carries one part of the defect along, and a wall that leaves it behind wasn't calculated.", "r²SCAN+rVV10": 0.242, "r²SCAN": 0.218, "PBEsol": 0.188, "LDA": 0.235, "HSE06": 0.215}, {"member": "Hf₀.₅Zr₀.₅O₂ (ordered, in planes that alternate along c)", "note": "Switching carries one part of the defect along, and a wall that leaves it behind wasn't calculated.", "r²SCAN+rVV10": 0.299, "r²SCAN": 0.309, "PBEsol": 0.289, "LDA": 0.283, "HSE06": 0.317}, {"member": "ZrO₂", "note": "Switching carries one part of the defect along, and a wall that leaves it behind wasn't calculated.", "r²SCAN+rVV10": 0.293, "r²SCAN": 0.3, "PBEsol": 0.281, "LDA": 0.279, "HSE06": 0.308}], "agreement": {"margin": 0.02, "all methods": {"on_each_member's_sign": {"agree": 3, "disagree": 0}, "on_each_pair's_order": {"agree": 2, "disagree": 0, "too_close_to_tell": 1}}, "r²SCAN against r²SCAN+rVV10": {"on_each_member's_sign": {"agree": 3, "disagree": 0}, "on_each_pair's_order": {"agree": 2, "disagree": 0, "too_close_to_tell": 1}, "mean_difference": -0.00233, "mean_absolute_difference_as_percent_of_the_mean_size": 4.9, "mean_absolute_difference_in_changes_between_members_as_percent_of_their_mean_size": 59.6}, "PBEsol against r²SCAN+rVV10": {"on_each_member's_sign": {"agree": 3, "disagree": 0}, "on_each_pair's_order": {"agree": 2, "disagree": 0, "too_close_to_tell": 1}, "mean_difference": -0.0253, "mean_absolute_difference_as_percent_of_the_mean_size": 9.1, "mean_absolute_difference_in_changes_between_members_as_percent_of_their_mean_size": 77.2}, "LDA against r²SCAN+rVV10": {"on_each_member's_sign": {"agree": 3, "disagree": 0}, "on_each_pair's_order": {"agree": 2, "disagree": 0, "too_close_to_tell": 1}, "mean_difference": -0.0123, "mean_absolute_difference_as_percent_of_the_mean_size": 4.4, "mean_absolute_difference_in_changes_between_members_as_percent_of_their_mean_size": 15.8}, "HSE06 against r²SCAN+rVV10": {"on_each_member's_sign": {"agree": 3, "disagree": 0}, "on_each_pair's_order": {"agree": 2, "disagree": 0, "too_close_to_tell": 1}, "mean_difference": 0.002, "mean_absolute_difference_as_percent_of_the_mean_size": 7.2, "mean_absolute_difference_in_changes_between_members_as_percent_of_their_mean_size": 78.9}}}, {"quantity": "the barrier of the step through the defect, as the mean of its two directions, less the clean wall's, in eV", "methods_and_checks": ["Plane-wave PAW DFT at 0 K in the DFT code. The structures are r²SCAN+rVV10's, and the other methods are single points on those, scaled to their own lattices. These barriers are for a periodic cell, and none has been checked against a measurement. In AlN eight defects' effects on one changed by 100% of their mean size, on average, in a cell of twice the area."], "members": [{"member": "Hf₀.₅Zr₀.₅O₂ (ordered, in planes that alternate along c)", "note": "Switching carries one part of the defect along, and a wall that leaves it behind wasn't calculated.", "r²SCAN+rVV10": -0.271, "r²SCAN": -0.282, "PBEsol": -0.268, "LDA": -0.295, "HSE06": -0.324}, {"member": "ZrO₂", "note": "Switching carries one part of the defect along, and a wall that leaves it behind wasn't calculated.", "r²SCAN+rVV10": -0.252, "r²SCAN": -0.263, "PBEsol": -0.245, "LDA": -0.272, "HSE06": -0.302}], "agreement": {"margin": 0.02, "all methods": {"on_each_member's_sign": {"agree": 2, "disagree": 0}, "on_each_pair's_order": {"agree": 0, "disagree": 0, "too_close_to_tell": 1}}, "r²SCAN against r²SCAN+rVV10": {"on_each_member's_sign": {"agree": 2, "disagree": 0}, "on_each_pair's_order": {"agree": 0, "disagree": 0, "too_close_to_tell": 1}, "mean_difference": -0.011, "mean_absolute_difference_as_percent_of_the_mean_size": 4.2, "mean_absolute_difference_in_changes_between_members_as_percent_of_their_mean_size": null}, "PBEsol against r²SCAN+rVV10": {"on_each_member's_sign": {"agree": 2, "disagree": 0}, "on_each_pair's_order": {"agree": 0, "disagree": 0, "too_close_to_tell": 1}, "mean_difference": 0.005, "mean_absolute_difference_as_percent_of_the_mean_size": 1.9, "mean_absolute_difference_in_changes_between_members_as_percent_of_their_mean_size": null}, "LDA against r²SCAN+rVV10": {"on_each_member's_sign": {"agree": 2, "disagree": 0}, "on_each_pair's_order": {"agree": 0, "disagree": 0, "too_close_to_tell": 1}, "mean_difference": -0.022, "mean_absolute_difference_as_percent_of_the_mean_size": 8.4, "mean_absolute_difference_in_changes_between_members_as_percent_of_their_mean_size": null}, "HSE06 against r²SCAN+rVV10": {"on_each_member's_sign": {"agree": 2, "disagree": 0}, "on_each_pair's_order": {"agree": 0, "disagree": 0, "too_close_to_tell": 1}, "mean_difference": -0.0515, "mean_absolute_difference_as_percent_of_the_mean_size": 19.7, "mean_absolute_difference_in_changes_between_members_as_percent_of_their_mean_size": null}}}]}